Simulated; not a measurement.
{"material": "P4₂/mnm TaO₂(100) on R-3m CuRhO₂(11-20)", "family": "metals on semiconductors and insulators", "design": {"substrate": "CuRhO2", "film": "TaO2", "fit": 1}, "method": "One abrupt interface between two stoichiometric slabs in vacuum, at 0 K, with the film strained to the substrate. Indices are on the axes of each space group's standard setting. Each crystal was relaxed beforehand in r²SCAN+rVV10 in VASP. The learned potential PET-MAD ranked its faces and endings, and with D3 chose the arrangement, and but for magnetic metals and some other magnets set the film's thinning and inner displacements and each slab's far face, which DFT holds as they are. r²SCAN+rVV10 in our DFT code (PAW, 480 eV, dipole correction) relaxed up to 6 Å on each side of the interface, and the same atoms of each slab alone, for up to three pairs of endings. The values are those of the pair with the highest work of separation less the cost of its two cuts, which is the potential's less what the bare slabs gain in DFT. Band edges are those of the unstrained bulk crystals in HSE06, plus any spin–orbit shift from r²SCAN in VASP, lined up by the atoms' potentials in each slab's middle, and followed to the interface along any field there.", "check_against_measurements": {"summary": "The barriers were compared with published measurements on 249 pairs, whatever face was measured and with a pair's two barriers related by its measured gap, and were 0.45 eV off for electrons and 0.53 for holes (root mean square), with the largest misses on wide gaps. Their differences between two substrates under one metal beat predicting none, though for electrons only narrowly without the gaps of over 5 eV, but those between two metals on one substrate didn't: they were 0.44 eV off against 0.38, though 70% of those measured at 0.2 eV or more had the right sign. The works were compared with those of 62 pairs, mostly from liquid drops on ceramics or glass and then raised by 28% (the median by which the solid metals' calculated surface energies exceed their liquids' measured surface tensions), and were 0.76 J/m² too high on average, most of all on nitrides, SiC and diamond, and their differences were worse than predicting none (1.04 against 0.54 J/m²). The dipole is unchecked. Where two metals' barriers were calculated to differ by 0.65 eV or more, the measured difference was typically a third of that, so a ranking of metals is the calculation's, and may not hold in real contacts. The 25 electron barriers that were calculated at 0.6 eV or less, with 1.5 eV or more for holes, were 0.5 eV too low on average. About a fifth of the library was added after this comparison: most of its magnets, ordered alloys and semimetals, every crystal of over 24 atoms, and those with Pr, Nd or a noble gas. Eleven electron barriers with those metals, seven of them Cr's, were then 0.77 eV off, or 0.43 without Cr on BN, which was 2.2 eV too low. Three more were stopped unfinished.", "properties": {"electron barrier": {"bar": "missed, with an error in a change of substrate of 0.63 eV, against a bar of 0.40 and 1.31 for predicting no change", "least_change_taken_as_resolved": "0.65 eV"}, "hole barrier": {"bar": "missed, with an error in a change of substrate of 0.80 eV, against a bar of 0.40 and 1.71 for predicting no change", "least_change_taken_as_resolved": "0.8 eV"}}, "failed": {"a barrier's change between two metals on one substrate": "an error of 0.44 eV, against a bar of 0.40 and 0.38 for predicting no change", "work of separation": "an error in a change of 1.04 J/m², against a bar of 0.45 and 0.54 for predicting no change"}}, "known_limit": "Against measurements of liquid metals on crystals with a gap, this method's works of separation did worse than predicting no change. They are those of ideal, clean faces, and can be many times the measured ones, above all on diamond, SiC and nitrides. Our DFT code often warns that a k-mesh, which is shifted off Γ, lacks the crystal's symmetry. For 107 bulk crystals with that warning, the HSE06 gaps were within 0.1 eV of VASP's. Its effect on the slabs is untested.", "warnings": ["Nothing tests how far the two crystals would react in time, or whether this interface could be grown. Other faces, endings or oxygen contents can give very different values."], "caution": "Some of these results are doubtful; see the notes after them.", "substrate": {"formula": "CuRhO2", "space_group": "R-3m", "lattice_lengths_A": [3.072, 3.072, 17.074], "face": "(11-20)", "cells_in_the_ending": 1, "outer_planes_before_relaxing": "CuRhO₂, CuRhO₂ at 1.5 Å", "on_the_relaxed_bare_face": "each element's outermost atom lies at a depth of 0.0 Å for Rh, 0.0 Å for O and 0.3 Å for Cu", "hse06_gap_eV": 2.29, "r2scan_rvv10_gap_without_spin_orbit_coupling_eV": 1.0, "spin_orbit_coupling_included": true, "bare_ionisation_energy_eV": 5.72, "bare_electron_affinity_eV": 3.42}, "film": {"formula": "TaO2", "space_group": "P4_2/mnm", "lattice_lengths_A": [4.948, 4.948, 2.853], "face": "(100)", "cells_in_the_ending": 1, "outer_planes_before_relaxing": "O, Ta at 1.1 Å, O at 2.1 Å, O at 2.5 Å", "on_the_relaxed_bare_face": "each element's outermost atom lies at a depth of 0.0 Å for O and 1.0 Å for Ta", "note": "The lattice lengths are the unstrained crystal's, and the bare levels the strained film's.", "bare_work_function_eV": 4.12}, "fit": "4 cells of TaO₂(100) on 2 of CuRhO₂(11-20), with [001] along [1-10-1], in 60.6 Å² and 180 atoms; the film is strained by +4.9% and +2.3% in the plane and −5.7% along its normal", "values": {"electron_barrier_eV": 0.54, "hole_barrier_eV": 1.76, "work_of_separation_J_per_m2": 2.6, "shortest_distance_across_A": 1.81, "interface_dipole_eV": 0.16}, "standard_errors": {"electron_barrier_eV": 0.06, "hole_barrier_eV": 0.06, "interface_dipole_eV": 0.06}, "definitions": {"electron_barrier_eV": "The substrate's conduction edge less the Fermi level.", "hole_barrier_eV": "The Fermi level less the substrate's valence edge.", "work_of_separation_J_per_m2": "The energy to part the interface into two relaxed slabs, with the film still strained.", "shortest_distance_across_A": "The shortest distance between an atom of the substrate and one of the film.", "interface_dipole_eV": "How far joining raises the film's levels against the substrate's, from where a common vacuum level puts them.", "standard_errors": "Rough allowances for tied endings, a field in a slab, charge in r²SCAN's bands or a semimetal's gap on the k-mesh. They aren't statistical, and leave out the method's own error."}, "search": ["the learned potential PET-MAD, with D3's dispersion, relaxed 32 placings, and has a work of separation of 2.64 J/m² for this one", "CuRhO₂ ends, before relaxing and in one cell of its face, in CuRhO₂, CuRhO₂ at 1.5 Å", "TaO₂ ends, before relaxing and in one cell of its face, in O, Ta at 1.1 Å, O at 2.1 Å, O at 2.5 Å"], "other_endings": [], "bonding": "shortest distance across 1.81 Å (Ta–O, the film's atom first); contacts within 1.17 times their covalent radii and 0.7 Å of both atoms' shortest: Ta–O 6.6 per nm² at 1.81–2.03 Å, O–Rh 5.0 per nm² at 1.97–2.07 Å, Ta–Rh 1.7 per nm² at 2.60 Å, Ta–Cu 1.7 per nm² at 2.86 Å", "structure": {"cell_A": [[1.774, 5.691, 0.0], [-8.868, 5.691, 0.0], [0.0, 0.0, 48.0]], "symbols": "Cu Rh O O Cu Rh O O Cu Rh O O Cu Rh O O Cu Rh O O Cu Rh O O Cu Rh O O Cu Rh O O Cu Rh O O Cu Rh O O Cu Rh O O Cu Rh O O Cu Rh O O Cu Rh O O Cu Rh O O Cu Rh O O Cu Rh O O Cu Rh O O Cu Rh O O Cu Rh O O Cu Rh O O Cu Rh O O Cu Rh O O Cu Rh O O Cu Rh O O Cu Rh O O Cu Rh O O Cu Rh O O Cu Rh O O Cu Rh O O O Ta O O Ta O O Ta O O Ta O O Ta O O Ta O O Ta O O Ta O O Ta O O Ta O O Ta O O Ta O O Ta O O Ta O O Ta O O Ta O O Ta O O Ta O O Ta O O Ta O", "substrate_atoms": 120, "positions_from_the_learned_potential_A": [[-3.55, 5.69, 7.31], [-1.78, 2.85, 7.04], [-3.49, 3.91, 7.09], [-0.07, 1.78, 7.1], [-0.89, 5.69, 8.5], [-2.66, 8.54, 8.49], [-0.88, 3.86, 8.51], [-2.68, 1.83, 8.51], [-3.54, 5.69, 10.06], [-1.77, 2.84, 10.06], [-3.54, 3.87, 10.06], [-0.01, 1.82, 10.06], [-0.89, 5.69, 11.57], [-4.43, 2.85, 11.59], [-0.89, 3.86, 11.58], [-2.66, 1.83, 11.58], [-3.55, 5.69, 13.12], [-1.77, 2.85, 13.12], [-3.55, 3.86, 13.12], [0.0, 1.83, 13.12], [-0.89, 5.69, 14.66], [-4.43, 2.85, 14.66], [-0.89, 3.86, 14.66], [-2.66, 1.83, 14.66], [-3.55, 5.69, 16.19], [-1.77, 2.85, 16.19], [-3.55, 3.86, 16.19], [0.0, 1.83, 16.19], [-0.89, 5.69, 17.73], [-4.43, 2.85, 17.73], [-0.89, 3.86, 17.73], [-2.66, 1.83, 17.73], [-3.55, 5.69, 19.27], [-1.77, 2.85, 19.27], [-3.55, 3.86, 19.27], [0.0, 1.83, 19.27], [-0.89, 5.69, 20.8], [-4.43, 2.85, 20.8], [-0.89, 3.86, 20.8], [-2.66, 1.83, 20.8], [-3.55, 5.69, 22.34], [-1.77, 2.85, 22.34], [-3.55, 3.86, 22.34], [-0.0, 1.83, 22.34], [-0.91, 5.67, 23.85], [-2.66, 8.53, 23.86], [-0.9, 3.86, 23.89], [-2.67, 1.8, 23.84], [-3.53, 5.67, 25.46], [-1.8, 2.79, 25.38], [-3.55, 3.83, 25.42], [0.04, 1.86, 25.46], [-1.17, 5.58, 26.82], [-2.66, 8.5, 26.94], [-1.03, 3.78, 26.99], [-0.91, 7.37, 26.86], [-3.51, 5.56, 28.2], [-1.54, 2.41, 28.35], [-3.75, 3.76, 28.66], [-7.47, 7.04, 29.39], [1.77, 5.69, 7.31], [-5.33, 8.54, 7.04], [-7.04, 9.6, 7.09], [-3.62, 7.48, 7.1], [-6.21, 5.69, 8.5], [0.88, 2.85, 8.49], [-4.42, 9.55, 8.51], [-6.22, 7.52, 8.51], [-8.86, 5.69, 10.06], [-5.32, 8.54, 10.06], [-7.09, 9.56, 10.06], [-3.55, 7.52, 10.06], [-6.21, 5.69, 11.57], [0.89, 2.85, 11.59], [-4.44, 9.55, 11.58], [-6.2, 7.52, 11.58], [-8.87, 5.69, 13.12], [-5.32, 8.54, 13.12], [-7.09, 9.55, 13.12], [-3.55, 7.52, 13.12], [-6.21, 5.69, 14.66], [-7.98, 8.54, 14.66], [-4.43, 9.55, 14.66], [-6.21, 7.52, 14.66], [-8.87, 5.69, 16.19], [-5.32, 8.54, 16.19], [-7.09, 9.55, 16.19], [-3.55, 7.52, 16.19], [-6.21, 5.69, 17.73], [-7.98, 8.54, 17.73], [-4.43, 9.55, 17.73], [-6.21, 7.52, 17.73], [-8.87, 5.69, 19.27], [-5.32, 8.54, 19.27], [-7.09, 9.55, 19.27], [-3.55, 7.52, 19.27], [-6.21, 5.69, 20.8], [-7.98, 8.54, 20.8], [-4.43, 9.55, 20.8], [-6.21, 7.52, 20.8], [-8.87, 5.69, 22.34], [-5.32, 8.54, 22.34], [-7.09, 9.55, 22.34], [-3.55, 7.52, 22.34], [-6.23, 5.69, 23.89], [-7.97, 8.55, 23.89], [-4.44, 9.55, 23.88], [-6.21, 7.52, 23.88], [-8.74, 5.71, 25.39], [-5.32, 8.54, 25.43], [-7.06, 9.58, 25.43], [-3.53, 7.51, 25.41], [-6.14, 5.73, 26.6], [0.78, 2.93, 27.01], [-4.37, 9.62, 26.87], [-6.3, 7.52, 26.9], [-5.61, 10.01, 28.3], [-5.59, 7.39, 28.78], [-7.43, 9.9, 28.76], [-3.49, 7.44, 28.48], [-4.48, 4.57, 40.96], [-4.36, 6.1, 39.76], [-1.07, 3.6, 38.97], [-2.93, 5.7, 38.56], [-2.4, 3.97, 37.46], [-0.92, 5.08, 36.48], [-3.86, 4.39, 36.19], [-4.36, 6.1, 35.13], [-0.93, 3.56, 34.17], [-2.94, 5.64, 33.71], [-2.32, 3.93, 32.74], [-0.94, 5.09, 31.87], [-3.77, 4.22, 31.29], [-4.69, 5.99, 30.74], [-0.87, 3.55, 29.84], [-3.6, 7.42, 40.96], [-3.48, 8.95, 39.76], [-0.18, 6.44, 38.97], [-3.82, 2.85, 38.56], [-1.51, 6.82, 37.46], [-1.81, 2.23, 36.48], [-2.97, 7.23, 36.19], [-3.47, 8.94, 35.13], [-0.16, 6.41, 34.2], [-3.79, 2.86, 33.73], [-1.48, 6.8, 32.77], [-1.82, 2.2, 31.92], [-2.83, 7.06, 31.23], [-3.15, 8.71, 30.02], [0.08, 6.46, 29.62], [1.28, 5.99, 40.96], [-0.37, 1.83, 39.76], [-5.94, 5.02, 38.97], [-7.81, 7.12, 38.56], [-7.27, 5.4, 37.46], [-5.8, 6.5, 36.48], [-8.74, 5.81, 36.19], [-0.37, 1.83, 35.13], [-5.93, 5.04, 34.36], [-7.66, 7.35, 33.81], [-7.55, 5.49, 33.18], [-6.04, 6.35, 32.1], [-8.8, 5.8, 31.55], [-0.05, 1.79, 30.35], [-5.89, 4.66, 29.98], [0.39, 3.15, 40.96], [0.51, 4.68, 39.76], [-5.06, 7.86, 38.97], [-6.92, 9.96, 38.56], [-6.39, 8.24, 37.46], [-4.91, 9.35, 36.48], [-7.85, 8.65, 36.19], [0.52, 4.68, 35.13], [-4.83, 7.78, 34.06], [-6.92, 9.73, 33.86], [-6.18, 8.28, 32.6], [-5.02, 9.66, 32.26], [-7.75, 8.76, 31.44], [0.54, 4.74, 30.3], [-5.04, 7.94, 30.65]], "relaxed_positions_A": [[-3.55, 5.69, 7.31], [-1.78, 2.85, 7.04], [-3.49, 3.91, 7.09], [-0.07, 1.78, 7.1], [-0.89, 5.69, 8.5], [-2.66, 8.54, 8.49], [-0.88, 3.86, 8.51], [-2.68, 1.83, 8.51], [-3.54, 5.69, 10.06], [-1.77, 2.84, 10.06], [-3.54, 3.87, 10.06], [-0.01, 1.82, 10.06], [-0.89, 5.69, 11.57], [-4.43, 2.85, 11.59], [-0.89, 3.86, 11.58], [-2.66, 1.83, 11.58], [-3.55, 5.69, 13.12], [-1.77, 2.85, 13.12], [-3.55, 3.86, 13.12], [0.0, 1.83, 13.12], [-0.89, 5.69, 14.66], [-4.43, 2.85, 14.66], [-0.89, 3.86, 14.66], [-2.66, 1.83, 14.66], [-3.55, 5.69, 16.19], [-1.77, 2.85, 16.19], [-3.55, 3.86, 16.19], [0.0, 1.83, 16.19], [-0.89, 5.69, 17.73], [-4.43, 2.85, 17.73], [-0.89, 3.86, 17.73], [-2.66, 1.83, 17.73], [-3.55, 5.69, 19.27], [-1.77, 2.85, 19.27], [-3.55, 3.86, 19.27], [0.0, 1.83, 19.27], [-0.89, 5.69, 20.8], [-4.43, 2.85, 20.8], [-0.89, 3.86, 20.8], [-2.66, 1.83, 20.8], [-3.55, 5.69, 22.34], [-1.77, 2.85, 22.34], [-3.55, 3.86, 22.34], [0.0, 1.83, 22.34], [-0.91, 5.68, 23.85], [-2.67, 8.53, 23.86], [-0.9, 3.86, 23.89], [-2.68, 1.81, 23.83], [-3.56, 5.67, 25.42], [-1.81, 2.8, 25.37], [-3.57, 3.84, 25.4], [0.01, 1.85, 25.44], [-1.13, 5.59, 26.8], [-2.67, 8.5, 26.93], [-1.05, 3.8, 26.97], [-0.94, 7.39, 26.82], [-3.48, 5.56, 28.23], [-1.55, 2.41, 28.32], [-3.67, 3.73, 28.6], [-7.45, 7.02, 29.38], [1.77, 5.69, 7.31], [-5.33, 8.54, 7.04], [-7.04, 9.6, 7.09], [-3.62, 7.48, 7.1], [-6.21, 5.69, 8.5], [0.88, 2.85, 8.49], [-4.42, 9.55, 8.51], [-6.22, 7.52, 8.51], [-8.86, 5.69, 10.06], [-5.32, 8.54, 10.06], [-7.09, 9.56, 10.06], [-3.55, 7.52, 10.06], [-6.21, 5.69, 11.57], [0.89, 2.85, 11.59], [-4.44, 9.55, 11.58], [-6.2, 7.52, 11.58], [-8.87, 5.69, 13.12], [-5.32, 8.54, 13.12], [-7.09, 9.55, 13.12], [-3.55, 7.52, 13.12], [-6.21, 5.69, 14.66], [-7.98, 8.54, 14.66], [-4.43, 9.55, 14.66], [-6.21, 7.52, 14.66], [-8.87, 5.69, 16.19], [-5.32, 8.54, 16.19], [-7.09, 9.55, 16.19], [-3.55, 7.52, 16.19], [-6.21, 5.69, 17.73], [-7.98, 8.54, 17.73], [-4.43, 9.55, 17.73], [-6.21, 7.52, 17.73], [-8.87, 5.69, 19.27], [-5.32, 8.54, 19.27], [-7.09, 9.55, 19.27], [-3.55, 7.52, 19.27], [-6.21, 5.69, 20.8], [-7.98, 8.54, 20.8], [-4.43, 9.55, 20.8], [-6.21, 7.52, 20.8], [-8.87, 5.69, 22.34], [-5.32, 8.54, 22.34], [-7.09, 9.55, 22.34], [-3.55, 7.52, 22.34], [-6.23, 5.69, 23.89], [-7.98, 8.55, 23.89], [-4.44, 9.55, 23.88], [-6.22, 7.52, 23.88], [-8.77, 5.71, 25.39], [-5.33, 8.54, 25.43], [-7.07, 9.58, 25.42], [-3.55, 7.51, 25.4], [-6.16, 5.72, 26.61], [0.74, 2.91, 27.02], [-4.38, 9.6, 26.87], [-6.32, 7.51, 26.88], [-5.7, 9.98, 28.22], [-5.57, 7.34, 28.78], [-7.48, 9.86, 28.74], [-3.45, 7.44, 28.46], [-4.46, 4.56, 40.95], [-4.34, 6.09, 39.74], [-1.04, 3.59, 38.96], [-2.91, 5.69, 38.55], [-2.37, 3.97, 37.45], [-0.9, 5.07, 36.47], [-3.83, 4.38, 36.18], [-4.34, 6.09, 35.12], [-0.92, 3.57, 34.16], [-2.98, 5.64, 33.66], [-2.31, 3.81, 32.74], [-0.93, 5.08, 31.8], [-3.69, 4.21, 31.24], [-4.67, 5.98, 30.8], [-0.85, 3.52, 29.79], [-3.57, 7.41, 40.95], [-3.45, 8.94, 39.74], [-0.15, 6.43, 38.96], [-3.79, 2.84, 38.55], [-1.48, 6.81, 37.45], [-1.78, 2.23, 36.47], [-2.95, 7.22, 36.18], [-3.45, 8.94, 35.12], [-0.22, 6.41, 34.22], [-3.83, 2.91, 33.77], [-1.38, 6.89, 32.74], [-1.56, 2.15, 31.86], [-2.75, 7.08, 31.19], [-3.08, 8.72, 30.0], [0.14, 6.44, 29.57], [1.31, 5.99, 40.95], [-0.35, 1.82, 39.74], [-5.92, 5.01, 38.96], [-7.78, 7.11, 38.55], [-7.25, 5.39, 37.45], [-5.78, 6.49, 36.47], [-8.71, 5.8, 36.18], [-0.34, 1.82, 35.12], [-5.93, 5.05, 34.33], [-7.65, 7.36, 33.78], [-7.58, 5.49, 33.23], [-6.06, 6.35, 32.06], [-8.77, 5.77, 31.53], [-0.05, 1.77, 30.36], [-5.81, 4.65, 29.94], [0.42, 3.14, 40.95], [0.54, 4.67, 39.74], [-5.03, 7.86, 38.96], [-6.9, 9.96, 38.55], [-6.36, 8.23, 37.45], [-4.89, 9.34, 36.47], [-7.83, 8.65, 36.18], [0.54, 4.67, 35.12], [-4.83, 7.77, 34.06], [-6.9, 9.68, 33.85], [-6.15, 8.28, 32.59], [-5.03, 9.69, 32.21], [-7.71, 8.76, 31.41], [0.54, 4.73, 30.34], [-4.95, 7.93, 30.6]], "largest_force_eV_per_A": 0.059}, "notes_on_the_results": {"warnings": ["The slab of CuRhO₂ carries a field, by which its levels are put 0.37 eV lower at the interface than in its middle. The values are less sure for that.", "Alone, the slab of CuRhO₂ has states deep in its gap, as a face that isn't fully reconstructed does. Its bare levels, the dipole and the work may therefore be far from a real surface's, and so may the line-up where the crystals hardly bond.", "The joined cell has rearranged, moving an atom of Cu in CuRhO₂ by 2.0 Å, and another search could end elsewhere.", "The crystals have begun to react or mix, and the values include that. These atoms have lost at least half of their shortest bonds to their own crystal, and are bonded to the other: 1 O of CuRhO₂ (from Rh to Ta)."]}, "run_times": ["structure search with the learned potential PET-MAD and D3 (180 atoms): 418 s on 16 vCPUs (AMD EPYC).", "r²SCAN+rVV10 potentials and edges of a bulk crystal in our DFT code (4 atoms): 7 s on 16 vCPUs (AMD EPYC).", "HSE06 band edges of a bulk crystal in our DFT code (4 atoms): 7 s on 16 vCPUs (AMD EPYC).", "r²SCAN+rVV10 relaxation of a slab in our DFT code, 3 runs (60 to 180 atoms): 152 to 1,321 s each on 16 vCPUs (AMD EPYC, Intel Xeon).", "r²SCAN+rVV10 single point of a slab in our DFT code (180 atoms): 440 s on 60 vCPUs (Intel Xeon).", "r²SCAN+rVV10 single point of a slab in our DFT code, 2 runs (60 to 120 atoms): 62 to 271 s each on 16 vCPUs (Intel Xeon)."]}